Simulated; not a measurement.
{"formula": "V7S12", "space_group": "C2/m", "property": "Bader charges", "method": {"name": "r²SCAN+rVV10, with Bader's analysis of the density", "program": "our DFT code", "known_error": "In our tests on over 100 crystals, our DFT code's and VASP's mean charges of an element differed by 0.01 e in the median, and by about 0.3 e at most, in perchlorates, where our DFT code's match a calculation with all the electrons."}, "notes": ["Sites are numbered by element in the order of the structure's list, and are given only where an element's atoms differ by 0.05 e or more.", "A Bader charge is not an oxidation state: in a salt it's usually smaller, and in an alloy it also counts how the atoms share the space.", "Our own script averages the atoms' charges, and gives any maximum of the density on a bond between two like atoms of a non-metal or metalloid to those atoms.", "Electrons between the atoms, as in an electride, count as an atom's unless the density has a maximum there.", "The remaining notes are on the crystal's structure and ground state.", "Without a U, r²SCAN+rVV10 can turn an insulating sulfide or selenide with moments into a metal, as r²SCAN did GaV₄S₈ in our tests, though most such metals had no gap in HSE06 either.", "r²SCAN+rVV10 can give a metal moments that are too large, or that the real one lacks, and can choose the wrong order.", "r²SCAN's large moments on V made several metals' volumes over 5% too large in our tests."], "structure": {"cell": {"a": 5.541, "b": 9.579, "c": 12.07, "beta": 98.89}, "sites": [["V", "2a", 0, 0, 0], ["V", "4i", 0.0817, 0, 0.2514], ["V", "8j", 0.0864, 0.3325, 0.2507], ["S", "4i", 0.2086, 0, 0.6271], ["S", "4i", 0.2899, 0, 0.8728], ["S", "8j", 0.2087, 0.166, 0.128], ["S", "8j", 0.209, 0.3348, 0.6277]], "relaxed_in": "r²SCAN+rVV10", "starting_structure": "a guess, made by putting other elements into another crystal's structure, and relaxing or resizing it with learned potentials"}, "values": {"mean_charges_e": {"V": 1.46, "S": -0.85}, "charges_of_unlike_sites_e": {"S1": -0.76, "S2": -0.95, "S3": -0.95, "S4": -0.76}, "mean_basin_volumes_Å3": {"V": 9.1, "S": 21.1}}, "ground_state": {"method": "r²SCAN+rVV10", "program": "our DFT code", "energy_above_hull_meV_per_atom": 33, "magnetic_order": "antiferromagnetic"}, "run_times": {"this_property": ["Our DFT code, r²SCAN+rVV10 single point with Bader charges (38 atoms, 168 k-points, spin-polarised): 2.9 min on 16 vCPUs (AMD EPYC)."]}}